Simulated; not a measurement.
{"material": "amorphous La₅₅Si₃₆Ti₉ oxide", "family": "silicate, aluminate and oxynitride glasses", "design": {"Al": 0, "Mg": 0, "Sr": 0, "La": 55, "Y": 0, "Sc": 0, "Ta": 0, "Ti": 9, "nitrogen": 0}, "nominal_atomic_percent": {"La": 20.18, "Si": 13.21, "Ti": 3.3, "O": 63.3}, "method": "One small cell of this glass, which a learned potential quenched from the melt. r²SCAN in the DFT code relaxed the atoms without spin, in a cell whose volume the potential had set, and HSE06 was run on the result. A gap lies between a cell's highest filled and lowest empty levels at Γ, so tail and defect states count. The formation energy is from the elements' crystals and O₂ and N₂ molecules, with no correction. The quench is many orders of magnitude faster than any real melt's, and the glass has no hydrogen or pores, so a deposited film may be denser or lighter. This composition may crystallise or unmix when it is really melted.", "check_against_measurements": "None of these values has been checked against measurements.", "atoms_in_the_cell": {"La": 16, "O": 50, "Si": 11, "Ti": 2}, "shows_crystalline_order": false, "formation_energy_ev_per_atom": -3.42, "r2scan_gap_ev": 3.578, "hse06_gap_ev": 4.918, "relaxation": {"converged": true, "steps": 11, "energy_change_ev": -0.178, "largest_force_left_ev_per_angstrom": 0.064}, "structure_from_the_learned_potential": {"cubic_cell_side_angstrom": 10.542, "positions_angstrom": {"La": [[1.382, 0.55, 4.749], [1.771, 9.164, 8.481], [2.759, 6.851, 2.212], [1.564, 4.478, 8.762], [9.553, 1.071, 9.004], [4.918, 3.197, 0.888], [7.56, 4.232, 6.389], [6.749, 8.088, 4.002], [8.526, 4.76, 9.752], [9.119, 8.16, 0.945], [1.037, 2.713, 1.538], [5.031, 9.958, 10.324], [7.369, 8.053, 7.762], [4.903, 10.389, 6.255], [3.444, 6.944, 6.162], [8.741, 5.058, 2.76]], "O": [[9.37, 7.091, 8.96], [10.476, 3.261, 10.012], [7.213, 5.648, 7.885], [7.102, 9.566, 2.128], [2.796, 2.407, 10.285], [5.523, 10.255, 4.019], [3.94, 7.866, 8.96], [5.609, 2.316, 6.903], [1.017, 2.715, 4.074], [1.72, 7.174, 4.404], [7.083, 6.612, 1.731], [6.979, 5.492, 4.317], [6.791, 8.118, 10.153], [3.731, 0.339, 8.56], [3.478, 1.673, 5.282], [7.352, 3.533, 1.049], [3.77, 5.415, 8.083], [9.96, 4.86, 7.708], [10.477, 5.165, 4.546], [2.657, 9.682, 0.217], [7.868, 9.495, 5.679], [5.551, 8.09, 6.201], [1.866, 4.694, 2.778], [2.971, 2.822, 7.771], [1.319, 0.446, 2.212], [9.569, 9.545, 7.7], [1.173, 6.832, 7.673], [5.088, 4.522, 5.586], [5.084, 0.847, 1.625], [0.983, 8.353, 1.826], [4.594, 6.6, 3.969], [4.766, 7.909, 1.328], [2.764, 5.809, 10.44], [7.802, 2.634, 8.227], [8.347, 1.092, 0.452], [9.616, 5.875, 0.892], [5.345, 5.875, 10.306], [9.203, 7.403, 3.374], [9.861, 0.96, 5.99], [6.615, 0.148, 8.182], [0.092, 9.889, 10.527], [7.189, 1.591, 2.868], [2.435, 4.421, 5.52], [2.777, 9.341, 6.363], [1.294, 0.996, 8.512], [10.452, 9.158, 5.156], [4.986, 4.202, 2.907], [9.363, 6.977, 6.269], [5.577, 2.059, 9.603], [9.423, 2.759, 2.309]], "Si": [[1.325, 4.293, 4.297], [1.309, 9.782, 1.104], [2.763, 1.598, 8.854], [5.369, 5.172, 4.1], [6.39, 1.777, 8.261], [10.11, 6.502, 7.636], [6.005, 7.125, 0.667], [3.97, 6.307, 9.421], [9.356, 9.969, 6.116], [8.092, 2.158, 1.608], [6.208, 0.286, 2.672]], "Ti": [[3.852, 3.156, 6.15], [10.461, 7.28, 4.677]]}}, "structure_relaxed_by_dft": {"cubic_cell_side_angstrom": 10.542, "positions_angstrom": {"La": [[1.385, 0.508, 4.816], [1.797, 9.126, 8.55], [2.781, 6.745, 2.207], [1.562, 4.423, 8.775], [9.545, 1.056, 9.014], [4.88, 3.297, 0.839], [7.526, 4.214, 6.335], [6.736, 8.183, 3.974], [8.49, 4.699, 9.731], [9.196, 8.055, 0.866], [1.009, 2.617, 1.563], [5.073, 10.0, 10.432], [7.372, 8.064, 7.728], [4.884, 10.456, 6.311], [3.433, 7.007, 6.182], [8.748, 5.054, 2.751]], "O": [[9.349, 7.042, 8.985], [10.454, 3.198, 10.004], [7.192, 5.627, 7.81], [6.887, 9.64, 2.058], [2.76, 2.384, 10.289], [5.515, 10.351, 4.078], [3.926, 7.798, 8.904], [5.619, 2.366, 6.941], [0.991, 2.666, 4.128], [1.7, 7.17, 4.387], [7.163, 6.635, 1.62], [6.954, 5.588, 4.27], [6.788, 8.166, 10.1], [3.761, 0.326, 8.599], [3.511, 1.783, 5.28], [7.328, 3.55, 1.076], [3.797, 5.356, 8.021], [9.976, 4.837, 7.742], [10.47, 5.137, 4.568], [2.699, 9.69, 0.281], [7.911, 9.457, 5.677], [5.543, 8.171, 6.208], [1.832, 4.623, 2.791], [2.962, 2.76, 7.772], [1.313, 0.347, 2.296], [9.55, 9.495, 7.732], [1.159, 6.822, 7.68], [5.095, 4.481, 5.455], [4.996, 0.991, 1.692], [1.016, 8.258, 1.76], [4.572, 6.714, 4.034], [4.765, 7.829, 1.261], [2.861, 5.714, 10.421], [7.827, 2.659, 8.247], [8.327, 1.113, 0.459], [9.699, 5.813, 0.884], [5.442, 5.861, 10.193], [9.236, 7.415, 3.369], [9.888, 0.907, 6.031], [6.634, 0.194, 8.189], [0.125, 9.891, 0.019], [7.191, 1.627, 2.903], [2.402, 4.428, 5.541], [2.763, 9.384, 6.361], [1.3, 0.954, 8.517], [10.501, 9.109, 5.224], [4.894, 4.509, 2.743], [9.357, 6.947, 6.291], [5.604, 2.107, 9.631], [9.413, 2.776, 2.313]], "Si": [[1.3, 4.243, 4.315], [1.334, 9.733, 1.142], [2.758, 1.559, 8.873], [5.353, 5.281, 4.051], [6.411, 1.818, 8.288], [10.107, 6.47, 7.655], [6.041, 7.12, 0.587], [4.017, 6.242, 9.36], [9.387, 9.921, 6.151], [8.077, 2.174, 1.619], [6.13, 0.394, 2.707]], "Ti": [[3.839, 3.221, 6.175], [10.467, 7.261, 4.695]]}}, "run_times": ["a learned potential's quench at 7 K/ps in LAMMPS, 4 melts to a run, 4 runs (398 to 403 atoms): 4,242 to 4,432 s each on 4 vCPUs (AMD EPYC).", "a learned potential's quench of 6 small cells in LAMMPS (79 atoms): 275 s on 4 vCPUs (AMD EPYC).", "r²SCAN relaxation, 6 runs (79 to 82 atoms): 50 to 158 s each on 16 vCPUs (AMD EPYC, Intel Xeon).", "r²SCAN single point, 6 runs (79 to 82 atoms): 7 to 11 s each on 16 vCPUs (AMD EPYC, Intel Xeon).", "HSE06 single point, 6 runs (79 to 82 atoms): 23 to 36 s each on 16 vCPUs (AMD EPYC)."]}